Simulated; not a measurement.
{"series": "Diffusion of Zr in place of Al, with one Al vacancy, along grain boundaries of IrAl (CsCl type)", "what_changes": "the boundary", "about": "These values are gathered from the members' own records, and the series may have further members that aren't given here. A pair of members is compared in the methods that have both. The methods disagree on it if two put it in opposite orders, each by more than any stated margin, and it's otherwise too close to tell if one is within that margin. Signs are counted likewise. A percentage is null where the mean size is within the margin. Agreement between methods doesn't show that they're right.", "quantities": [{"quantity": "migration barrier in the easiest direction, in eV", "methods_and_checks": ["r²SCAN forms and saddles in the DFT code, from a learned potential's search, with the other methods as single points on those structures, scaled to their own lattices. They're at 0 K, with one defect in a small periodic cell. Each migration barrier counts from the lowest state in its own cell, so a boundary that binds the mover can have a higher one than the crystal and still carry more. A migration barrier leaves out the cost of forming the defect. Antisites weren't sought beside a guest, while one of the host's own defects stands for any small group that was found with that atom less or more. Too few measurements could be compared to pass or fail our migration barriers in conducting compounds. The mean error of r²SCAN was 1.56 eV for 3 loosely measured activation energies of guests in films of TiN (205% of their size, with all of ours too high). Such measurements disagree widely, and a film may have open gaps between its grains."], "members": [{"member": "Σ3 (112)[1-10] symmetric tilt boundary", "r²SCAN": 3.32, "PBEsol": 3.2, "RPBE": 2.91}, {"member": "Σ5 (310)[001] symmetric tilt boundary", "r²SCAN": 3.44, "PBEsol": 3.3, "RPBE": 3.02}, {"member": "Σ3 (111)[1-10] symmetric tilt boundary", "r²SCAN": 2.04, "PBEsol": 2.07, "RPBE": 1.85}], "agreement": {"margin": 0.05, "all methods": {"on_each_member's_sign": {"agree": 3, "disagree": 0}, "on_each_pair's_order": {"agree": 3, "disagree": 0}}, "PBEsol against r²SCAN": {"on_each_member's_sign": {"agree": 3, "disagree": 0}, "on_each_pair's_order": {"agree": 3, "disagree": 0}, "mean_difference": -0.0767, "mean_absolute_difference_as_percent_of_the_mean_size": 3.3, "mean_absolute_difference_in_changes_between_members_as_percent_of_their_mean_size": 12.1}, "RPBE against r²SCAN": {"on_each_member's_sign": {"agree": 3, "disagree": 0}, "on_each_pair's_order": {"agree": 3, "disagree": 0}, "mean_difference": -0.34, "mean_absolute_difference_as_percent_of_the_mean_size": 11.6, "mean_absolute_difference_in_changes_between_members_as_percent_of_their_mean_size": 16.4}}}, {"quantity": "segregation energy of the lowest state, in eV (negative where it's bound)", "methods_and_checks": ["r²SCAN forms and saddles in the DFT code, from a learned potential's search, with the other methods as single points on those structures, scaled to their own lattices. They're at 0 K, with one defect in a small periodic cell. Each migration barrier counts from the lowest state in its own cell, so a boundary that binds the mover can have a higher one than the crystal and still carry more. A migration barrier leaves out the cost of forming the defect. Antisites weren't sought beside a guest, while one of the host's own defects stands for any small group that was found with that atom less or more. Too few measurements could be compared to pass or fail our migration barriers in conducting compounds. The mean error of r²SCAN was 1.56 eV for 3 loosely measured activation energies of guests in films of TiN (205% of their size, with all of ours too high). Such measurements disagree widely, and a film may have open gaps between its grains. "], "members": [{"member": "Σ3 (112)[1-10] symmetric tilt boundary", "r²SCAN": -0.86, "PBEsol": -0.73, "RPBE": -0.67}, {"member": "Σ5 (310)[001] symmetric tilt boundary", "r²SCAN": -2.21, "PBEsol": -2.1}, {"member": "Σ3 (111)[1-10] symmetric tilt boundary"}]}, {"quantity": "migration barrier in the easiest direction less the perfect crystal's, in eV", "methods_and_checks": ["r²SCAN forms and saddles in the DFT code, from a learned potential's search, with the other methods as single points on those structures, scaled to their own lattices. They're at 0 K, with one defect in a small periodic cell. Each migration barrier counts from the lowest state in its own cell, so a boundary that binds the mover can have a higher one than the crystal and still carry more. A migration barrier leaves out the cost of forming the defect. Antisites weren't sought beside a guest, while one of the host's own defects stands for any small group that was found with that atom less or more. Too few measurements could be compared to pass or fail our migration barriers in conducting compounds. The mean error of r²SCAN was 1.56 eV for 3 loosely measured activation energies of guests in films of TiN (205% of their size, with all of ours too high). Such measurements disagree widely, and a film may have open gaps between its grains."], "members": [{"member": "Σ3 (112)[1-10] symmetric tilt boundary", "r²SCAN": -0.02, "PBEsol": -0.08, "RPBE": -0.11}, {"member": "Σ5 (310)[001] symmetric tilt boundary", "r²SCAN": 0.1, "PBEsol": 0.02, "RPBE": 0.0}, {"member": "Σ3 (111)[1-10] symmetric tilt boundary"}]}, {"quantity": "activation energy of that mover's dilute flux in the easiest direction less the perfect crystal's, in eV (with the segregation energy counted)", "methods_and_checks": ["r²SCAN forms and saddles in the DFT code, from a learned potential's search, with the other methods as single points on those structures, scaled to their own lattices. They're at 0 K, with one defect in a small periodic cell. Each migration barrier counts from the lowest state in its own cell, so a boundary that binds the mover can have a higher one than the crystal and still carry more. A migration barrier leaves out the cost of forming the defect. Antisites weren't sought beside a guest, while one of the host's own defects stands for any small group that was found with that atom less or more. Too few measurements could be compared to pass or fail our migration barriers in conducting compounds. The mean error of r²SCAN was 1.56 eV for 3 loosely measured activation energies of guests in films of TiN (205% of their size, with all of ours too high). Such measurements disagree widely, and a film may have open gaps between its grains. "], "members": [{"member": "Σ3 (112)[1-10] symmetric tilt boundary", "r²SCAN": -0.88, "PBEsol": -0.81, "RPBE": -0.78}, {"member": "Σ5 (310)[001] symmetric tilt boundary"}, {"member": "Σ3 (111)[1-10] symmetric tilt boundary", "r²SCAN": -1.91, "PBEsol": -1.71, "RPBE": -1.64}]}]}